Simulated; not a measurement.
{"film": "amorphous In–Ga–Zn oxide (In:Ga:Zn = 2:1:2)", "defect": "an oxygen vacancy", "series": "Oxygen vacancies in amorphous In–Ga–Zn oxide (In:Ga:Zn = 2:1:2), from site to site", "method": "Plane-wave PAW DFT in our DFT code, at the one k-point (¼, ¼, ¼) and at the film's own fixed lattice. r²SCAN found the structures, with the middle of a smooth cutoff at 330 eV in the searches and then at 540 eV. HSE06, DD-PBE0 and HISS are single points at those structures, at 510 eV. DD-PBE0 has 1/ε∞ = 0.265 of exact exchange, by the film's calculated ε∞, and HISS is a double range-separated hybrid. An even number of electrons was relaxed without spin, and then tested for a lower magnetic state in r²SCAN, but in the hybrids only at saddles with a narrow gap. \"HSE06, relaxed\" is no single point, but has each structure converged again in HSE06. At each charge DFT relaxed starting structures about the site, and for a full shell that stayed there a learned potential proposed more. The lowest form at the site was taken, which needn't be the lowest in the cell. Where hops were searched, it then settled, step by step, into any lower minimum that it reaches with its electrons kept, either over less than 0.2 eV or, if that minimum is no hop away, by a way no higher than its lowest hop. Values are for the settled form unless they say otherwise. A vacancy lies at that O site of the perfect film which is left over when all O are matched to those by the least movement, so it can move while trapped electrons stay on some of the same metals. An ionised one often settles at another site, and its main level then includes that move. Annealing, which wasn't done, would let an ionised one find lower sites and the glass close up further about it, and so raise its levels. A hop moves an O or H by over 1.5 Å to another site, or changes what an H is bonded to. It keeps any trapped electrons at every minimum and saddle on its way, and in r²SCAN has a barrier back of at least 0.15 eV. Its barrier is r²SCAN's highest saddle over the start, with no zero-point energy or correction for images. Where it has several, those within 0.1 eV of that one were tested too, and some lower ones, as where its prefactor is large. Its rate adds the waiting time over any of them that lengthens the wait by a quarter or more in some method. An untested one may still be the slowest. A rate is along that one way, and counts no time in any minimum but the start. A hop's end may fall further. A single hop may be undone, so these aren't the activation energies of diffusion. Climbing-image nudged elastic bands (NEBs) ran towards the likeliest neighbouring minima. A saddle was sought at each hump, and any that converged was relaxed down both sides, until saddles, or NEBs with no hump, joined the two ends, or a few rounds had run. The lowest hops found are given, with each sort of end in turn. Rates are from harmonic transition-state theory with quantum modes and no thermal expansion, times Skodje and Truhlar's tunnelling factor for a parabolic barrier. A prefactor is one saddle's rate divided by exp(−barrier/kT), so it includes the zero-point energy, which the barrier leaves out. Every method's rate has r²SCAN's prefactor, in which any other mode within 15 cm⁻¹ of zero counts as 15. The modes are the whole cell's, at the lower cutoff. Structures and charges are r²SCAN's. In, Ga and Zn count as bonded to O within 2.65, 2.35 and 2.5 Å, and to H within 2.45, 2.2 and 2.25. A bond to O is broken or made if it passes that by 0.15 Å on both sides. Coordinates are in Å from the O, the vacant site, the H or the middle of two H.", "film's_making": "The film is modelled by 7 cubic, periodic and stoichiometric cells of 161 atoms, with no surface and no hydrogen of their own. A learned potential cooled each from a melt, at 10 K/ps from 1,900 to 700 K, at no pressure. 1 more of this film's cells was dropped for beginning to crystallise. r²SCAN relaxed the cells to zero pressure, though a cube keeps a shear stress of about 1 GPa, and aged them: it put a vacancy (neutral, and +2) or a proton at each O, or a hydride beside each metal atom, relaxed, undid that and relaxed again, and kept any form that was over 0.04 eV lower with no O–O or metal–metal bond. A wider search can still find lower ones. A sputtered or ALD film isn't made so, and its structure may differ.", "known_errors": "At 34 sites r²SCAN's search was repeated with twice the effort and another seed. Of their 50 lowest barriers, 37 stayed within 0.05 eV. The rest moved by a median of 24%, and three several-fold, mostly as the defect began in another form. At the full cutoff and with opposite finite differences, 12 hops' r²SCAN prefactors moved by 0.08 of a decade (root mean square; 20%), but the harmonic approximation itself wasn't tested. Converged again in cells eight times as large, in r²SCAN at the lower cutoff, 61 barriers moved by 0.10 eV (root mean square; 12% of their mean), and most where the defect rearranges the film widely. Nine more had saddles whose filled level lay over r²SCAN's conduction edge or within 0.3 eV of it, and at least four of those ionised. Even with their electrons kept at the defect, the nine fell by 25% on average (17% in HSE06 at those structures), and two by over 75%. At the same structures, 31 r²SCAN barriers differed in VASP by 0.05 eV (root mean square; 6%). Against the RPA at the same structures, 36 barriers of defects with H were on average 12% lower in r²SCAN, and 7 to 8% in HSE06 and DD-PBE0, while HISS's scattered by 12%. For 24 of bare vacancies, the root mean square difference was 5% in HSE06 and DD-PBE0, 10% in r²SCAN and 14% in HISS. ", "lab_check": "We found no measured barrier or rate that is known to be this defect's, so these values are unchecked. Models of films' anneals and transistors' drift that were built on like calculations have missed their tests against measurements.", "cell": {"atoms": "In28 Ga14 Zn28 O91", "side_Å": 12.62, "film's_density_g/cm³": 6.03}, "site": "cell 3, site 75 (InGa2), an O that was chosen at random, apart from its cell's others", "charges": [{"charge": "+2", "start": {"vacant_O_site_in_the_perfect_film": {"its_metals_(and_how_many_O_each_has)": "Ga at 1.83 Å (4 O), Ga at 1.84 Å (4 O), In at 2.37 Å (6 O)", "Bader_charge_e": -1.32, "electron's_potential_energy_over_the_mean_at_O_eV": -0.18}}, "search": "12 relaxations at neighbouring places, 22 NEBs and 20 saddles", "hops": [{"hop": "the vacancy moves", "saddles_on_the_way": 2, "film's_change": {"furthest_move": "O by 2.54 Å", "move_over_0.5_Å": "6 O, 2 Ga, 2 In and 2 Zn", "bonds_broken": "3 In–O, 3 Ga–O and 3 Zn–O", "bonds_made": "4 In–O, 2 Ga–O and 2 Zn–O"}, "saddle": {"its_unstable_mode_moves_most": "O", "moving_O's_metals": "Ga at 1.88 Å (4 O), Ga at 2.08 Å (5 O), In at 2.21 Å (5 O)", "atoms_within_3.5_Å_of_the_moving_O_xyz": "O 0.00 0.00 0.00; Ga 1.57 0.95 -0.41; Ga -0.65 -0.64 1.87; In -2.11 0.39 -0.53; O -2.25 -1.08 0.96; O 2.45 1.06 1.19; Ga 0.61 -2.02 -2.03; O 0.94 2.61 -0.94; O 0.06 -2.35 2.05; O 0.49 0.13 3.13; O -1.83 1.49 -2.21; O -0.68 -2.99 -1.15; Zn -0.13 3.34 0.58", "imaginary_wavenumber_cm⁻¹": 90}, "end": {"metals_about_the_emptied_site": "InGaZn"}, "end_over_the_start_eV": {"r²SCAN": -0.68, "HSE06": -0.59, "DD-PBE0": -0.57, "HISS": -0.57}, "barrier_eV": {"r²SCAN": 0.52, "HSE06": 0.76, "DD-PBE0": 0.8, "HISS": 1.06, "HSE06, relaxed": 0.76}, "barrier's_range_across_methods": {"eV": 0.54, "percent_of_their_mean": 69}, "zero-point_change_eV": -0.12, "rates": {"100 °C": {"prefactor_THz": 3700.0, "log10_of_the_rate_per_second": {"r²SCAN": 8.5, "HSE06": 5.3, "DD-PBE0": 4.7, "HISS": 1.3, "HSE06, relaxed": 5.3}, "range_in_decades": 7.3}, "250 °C": {"prefactor_THz": 2400.0, "log10_of_the_rate_per_second": {"r²SCAN": 10.4, "HSE06": 8.1, "DD-PBE0": 7.6, "HISS": 5.2, "HSE06, relaxed": 8.0}, "range_in_decades": 5.2}, "400 °C": {"prefactor_THz": 1900.0, "log10_of_the_rate_per_second": {"r²SCAN": 11.4, "HSE06": 9.6, "DD-PBE0": 9.3, "HISS": 7.4, "HSE06, relaxed": 9.6}, "range_in_decades": 4.0}}, "notes": ["At the end, relaxing in HSE06 led to another structure, with a move of 0.6 Å, so that has no value.", "Its prefactor is unusually large, as the modes are much softer at the saddle. The harmonic rate may be too high, or another of its saddles may limit it."]}, {"hop": "the vacancy moves", "saddles_on_the_way": 2, "film's_change": {"furthest_move": "O by 2.96 Å", "move_over_0.5_Å": "5 O, 2 Ga, 2 In and 1 Zn", "bonds_broken": "3 In–O, 1 Ga–O and 3 Zn–O", "bonds_made": "2 In–O, 3 Ga–O and 2 Zn–O"}, "saddle": {"its_unstable_mode_moves_most": "O", "moving_O's_metals": "Ga at 1.95 Å (4 O), Zn at 2.09 Å (5 O), Zn at 2.17 Å (5 O)", "atoms_within_3.5_Å_of_the_moving_O_xyz": "O 0.00 0.00 0.00; Ga 0.61 0.17 1.85; Zn 1.84 -0.06 -0.99; Zn -0.43 2.12 -0.18; O -0.26 1.82 1.89; O 2.36 0.09 1.32; Ga -0.44 -2.71 0.22; O -2.00 -1.97 -0.65; In -2.68 -0.08 -1.20; O 0.38 2.37 -2.02; O 1.17 -2.80 1.07; Zn 0.04 0.78 -3.23; O -1.53 -0.40 -3.03; O 1.68 -0.12 -3.06", "imaginary_wavenumber_cm⁻¹": 46}, "end": {"metals_about_the_emptied_site": "InZn3"}, "end_over_the_start_eV": {"r²SCAN": -0.37, "HSE06": -0.34, "DD-PBE0": -0.32, "HISS": -0.27, "HSE06, relaxed": -0.34}, "barrier_eV": {"r²SCAN": 0.59, "HSE06": 0.58, "DD-PBE0": 0.59, "HISS": 0.61, "HSE06, relaxed": 0.59}, "barrier's_range_across_methods": {"eV": 0.04, "percent_of_their_mean": 6}, "zero-point_change_eV": -0.04, "other_saddles_that_slow_it": [{"over_r²SCAN's_highest_eV": {"r²SCAN": -0.1, "HSE06": -0.06, "DD-PBE0": -0.07, "HISS": -0.11}, "imaginary_wavenumber_cm⁻¹": 90, "zero-point_change_eV": -0.02, "prefactor_THz": {"100 °C": 29.0, "250 °C": 30.0, "400 °C": 30.0}}], "rates": {"100 °C": {"prefactor_THz": 40.0, "log10_of_the_rate_per_second": {"r²SCAN": 5.5, "HSE06": 5.8, "DD-PBE0": 5.6, "HISS": 5.3, "HSE06, relaxed": 5.5}, "range_in_decades": 0.4}, "250 °C": {"prefactor_THz": 37.0, "log10_of_the_rate_per_second": {"r²SCAN": 7.8, "HSE06": 7.9, "DD-PBE0": 7.8, "HISS": 7.6, "HSE06, relaxed": 7.7}, "range_in_decades": 0.3}, "400 °C": {"prefactor_THz": 36.0, "log10_of_the_rate_per_second": {"r²SCAN": 9.0, "HSE06": 9.1, "DD-PBE0": 9.0, "HISS": 8.9, "HSE06, relaxed": 8.9}, "range_in_decades": 0.2}}, "notes": ["Its rates count the other saddle given too, while the barrier and the prefactor beside them are those of r²SCAN's highest alone. A height over it is from single points at both saddles, as the search left them, with spin tested only at a narrow gap. Relaxed HSE06 takes HSE06's."]}, {"hop": "the vacancy moves", "saddles_on_the_way": 2, "film's_change": {"furthest_move": "O by 2.04 Å", "move_over_0.5_Å": "9 O, 2 Ga and 2 In", "bonds_broken": "2 In–O, 2 Ga–O and 2 Zn–O", "bonds_made": "4 In–O, 2 Ga–O and 3 Zn–O"}, "saddle": {"its_unstable_mode_moves_most": "O", "moving_O's_metals": "Ga at 1.80 Å (4 O), Zn at 1.99 Å (4 O), In at 2.15 Å (6 O)", "atoms_within_3.5_Å_of_the_moving_O_xyz": "O 0.00 0.00 0.00; Ga -1.26 0.48 1.19; Zn 0.08 0.39 -1.95; In 1.51 -1.53 0.02; O 1.33 -1.22 -2.11; O -0.42 0.39 2.78; O -1.83 2.13 0.61; O -1.82 0.90 -2.25; O 1.29 -1.84 2.07; O -0.21 -2.98 -0.69; O 3.18 0.00 0.62; In 2.28 2.00 1.25; O 1.69 1.73 -2.24", "imaginary_wavenumber_cm⁻¹": 45}, "end": {"metals_about_the_emptied_site": "In2GaZn"}, "end_over_the_start_eV": {"r²SCAN": -0.36, "HSE06": -0.41, "DD-PBE0": -0.39, "HISS": -0.39, "HSE06, relaxed": -0.41}, "barrier_eV": {"r²SCAN": 0.67, "HSE06": 0.65, "DD-PBE0": 0.66, "HISS": 0.67, "HSE06, relaxed": 0.63}, "barrier's_range_across_methods": {"eV": 0.04, "percent_of_their_mean": 7}, "zero-point_change_eV": -0.02, "rates": {"100 °C": {"prefactor_THz": 19.0, "log10_of_the_rate_per_second": {"r²SCAN": 4.3, "HSE06": 4.5, "DD-PBE0": 4.4, "HISS": 4.2, "HSE06, relaxed": 4.8}, "range_in_decades": 0.6}, "250 °C": {"prefactor_THz": 19.0, "log10_of_the_rate_per_second": {"r²SCAN": 6.9, "HSE06": 7.0, "DD-PBE0": 6.9, "HISS": 6.8, "HSE06, relaxed": 7.3}, "range_in_decades": 0.4}, "400 °C": {"prefactor_THz": 19.0, "log10_of_the_rate_per_second": {"r²SCAN": 8.3, "HSE06": 8.4, "DD-PBE0": 8.3, "HISS": 8.3, "HSE06, relaxed": 8.6}, "range_in_decades": 0.3}}}]}, {"charge": "0", "start": {"vacant_O_site_in_the_perfect_film": {"its_metals_(and_how_many_O_each_has)": "Ga at 1.83 Å (4 O), Ga at 1.84 Å (4 O), In at 2.37 Å (6 O)", "Bader_charge_e": -1.32, "electron's_potential_energy_over_the_mean_at_O_eV": -0.18}, "trapped_electrons": {"of_the_highest_filled_level": "Ga with 3 O has 14% (and gains 0.64 e), Ga with 3 O has 13% (and gains 0.55 e)", "closest_of_those_metals": "Ga–Ga at 2.54 Å, against 3.15 in the perfect film"}}, "search": "13 relaxations at neighbouring places, 16 NEBs and 17 saddles", "ionising": "It can give electrons to the conduction band. In r²SCAN the lowest such way found has its top 0.90 eV over the start. That is only an upper bound, and has no rate, since the band lies well over its true edge at this k-point. That way is lower than any hop that was found at this charge, so in r²SCAN it would probably ionise first.", "hops": [{"hop": "the vacancy moves", "saddles_on_the_way": 1, "film's_change": {"furthest_move": "O by 3.20 Å", "move_over_0.5_Å": "1 O", "bonds_broken": "1 In–O and 1 Zn–O", "bonds_made": "2 Ga–O"}, "saddle": {"its_unstable_mode_moves_most": "O", "moving_O's_metals": "In at 2.12 Å (5 O), Ga at 2.19 Å (4 O), Ga at 2.20 Å (4 O), In at 2.29 Å (6 O)", "atoms_within_3.5_Å_of_the_moving_O_xyz": "O 0.00 0.00 0.00; In -1.66 0.03 1.32; Ga 1.97 0.49 0.83; Ga 1.16 -1.84 -0.29; In -0.47 0.32 -2.22; O 0.01 -1.81 -1.87; O 1.39 2.26 0.72; O 1.57 1.10 -2.17; Zn -1.54 -2.53 -0.73; O -0.63 0.88 2.94; O -0.05 -3.14 0.48; O -2.85 -1.39 0.23; Zn 0.18 2.55 2.27", "imaginary_wavenumber_cm⁻¹": 272}, "end": {"trapped_electrons": {"of_the_highest_filled_level": "In with 5 O has 19% (and gains 0.54 e), In with 5 O has 16% (and gains 0.47 e)", "closest_of_those_metals": "In–In at 3.20 Å, against 3.62 in the perfect film"}, "metals_about_the_emptied_site": "In3Zn"}, "end_over_the_start_eV": {"r²SCAN": 0.25, "HSE06": 0.32, "DD-PBE0": 0.35, "HISS": 0.5, "HSE06, relaxed": 0.3}, "barrier_eV": {"r²SCAN": 1.78, "HSE06": 2.04, "DD-PBE0": 2.14, "HISS": 2.57, "HSE06, relaxed": 2.04}, "barrier's_range_across_methods": {"eV": 0.79, "percent_of_their_mean": 37}, "zero-point_change_eV": -0.06, "rates": {"100 °C": {"prefactor_THz": 290.0, "log10_of_the_rate_per_second": {"DD-PBE0": -14.4, "HISS": -20.3}, "range_in_decades": 5.8}, "250 °C": {"prefactor_THz": 240.0, "log10_of_the_rate_per_second": {"DD-PBE0": -6.2, "HISS": -10.4}, "range_in_decades": 4.1}, "400 °C": {"prefactor_THz": 220.0, "log10_of_the_rate_per_second": {"DD-PBE0": -1.7, "HISS": -4.9}, "range_in_decades": 3.2}}, "notes": ["At the saddle, in r²SCAN, HSE06 and relaxed HSE06, the highest filled level lies over the conduction edge or within 0.3 eV of it, so in a larger cell the band may take its electrons."]}]}], "note_on_the_runs": "A run of rough relaxations has up to four, with the time of all and the steps of the longest.", "run_times": ["rough r²SCAN relaxations of a search, in our DFT code, 7 runs (160 atoms): 51 to 562 s each on 8 vCPUs (AMD EPYC).", "rough r²SCAN bands, with their saddles and descents, in our DFT code, 38 runs (160 atoms): 125 to 1,768 s each on 8 vCPUs (AMD EPYC).", "r²SCAN saddle search and single point, in our DFT code, 5 runs (160 atoms): 293 to 490 s each on 8 vCPUs (AMD EPYC, Intel Xeon).", "single points in HSE06, DD-PBE0, HISS, with the search for lower states, in our DFT code, 8 runs (160 atoms): 36 to 109 s each on one H200.", "HSE06 saddle search and single point, in our DFT code, 4 runs (160 atoms): 27 to 52 s each on one H200.", "r²SCAN relaxation and single point, in our DFT code, 4 runs (160 atoms): 205 to 238 s each on 8 vCPUs (AMD EPYC).", "HSE06 relaxation and single point, in our DFT code, 4 runs (160 atoms): 23 to 25 s each on one H200.", "the whole cell's rough r²SCAN force constants, by finite differences, in our DFT code, 6 runs (160 atoms): 149 to 174 s each on one H200.", "the whole cell's rough r²SCAN force constants, by finite differences, in our DFT code, 2 runs (160 atoms): 153 to 222 s each on one H100.", "single points in r²SCAN, HSE06, DD-PBE0, HISS, with the search for lower states, in our DFT code, 4 runs (160 atoms): 38 to 57 s each on one H100."]}